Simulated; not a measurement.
{"series": "Thermal ALD on IrAl(110) with Al(CH3)3", "what_changes": "the metal's precursor", "about": "These values are gathered from the members' own records, and the series may have further members that aren't given here. A pair of members is compared in the methods that have both. The methods disagree on it if two put it in opposite orders, each by more than any stated margin, and it's otherwise too close to tell if one is within that margin. Signs are counted likewise. A percentage is null where the mean size is within the margin. Agreement between methods doesn't show that they're right.", "quantities": [{"quantity": "the lowest temperature at which the precursor by itself goes on depositing its metal, or a carbide, nitride, oxide or phosphide of it, in K", "methods_and_checks": ["Our own mean-field simulations of thermal ALD on one face of the film, every 25 °C from 50 to 650 °C, with rate constants from plane-wave DFT: rev-vdW-DF2's structures and vibrations, and each functional's single points. Doses are 10 Pa of the precursor for 2 s and 100 Pa of each co-reactant for 10 s. optB88-vdW is close kin to rev-vdW-DF2, and RPBE has no dispersion, which can give a molecule a false barrier to landing. The model has only the film's own surface and buries free carbon only where a quantity says so, so it can miss the decomposition that ends a real window. It assumes that by-products never return, so that an uphill cycle can run, that a dose of Si or B limits itself, and that just one layer of a compound film can react in a cycle, and mixes freely. It also assumes that H and a co-reactant's own species don't crowd the precursor's, though in DFT's layers they do. Many windows rest on that, so a note gives rev-vdW-DF2's value with shared crowding where it differs. Each cycle has its own list of steps, whose choice can change a carbon-bearing precursor's growth hundreds of times, and decide whether there is any. A full layer can jam, since a step's products need their whole size in it, which can give a false lack of growth. Growth can be very sensitive to those sizes: making one residue 7% smaller cut one cycle's a hundredfold, and giving fragments that differ only in H their own sizes, in place of one, moved some onsets by over 200 K, in several functionals alike. Growth counts as the film's where it's near its composition, the precursor doesn't go on depositing with its residues, and no one foreign solid stays favoured, with over one atom a nm² of its foreign elements on the face, through all the doses (in unlimited growth, the precursor's) of the last cycle, or of most of the last ones where they swing. One usually is after some dose, so a real film may be impure. Growth doesn't count as self-limited where a longer dose of the precursor, or of a co-reactant with Al or Zn, was found to raise the deposit steeply, to several layers. All four functionals put every checked deposition from a halide, a carbonyl or RuO4 too far uphill, by about half of its enthalpy's mean size, so a lack of growth, or etching, may be false even where they agree. This model missed our pass mark against published processes (70% of each outcome right, and temperatures within 50 K, better than guessing their median and 75% in order). So did an earlier version, whose cases guided its changes. It ran at its own doses, on flat faces, and is fitted to no case, but wasn't built blind to any. Growth counted, self-limited or not, at any temperature that the paper tried, unless one foreign solid stayed favoured. The figures are rev-vdW-DF2's. Its new cases are too few for a pass. Of 6 processes that grew the metal, it grew it in 3, but all of those are just old cases with one more dose. In 6 that grew an oxide or a nitride, it grew no metal, but nothing else either. For 7 precursors, its temperatures of decomposition were a mean 219 K from the published ones (42% of the absolute temperature; +162 K with its sign), or 120 K (23%; +40 K) if their carbon can become graphite, against 85 K for guessing their median. Many of the published ones are only upper bounds, and one is disputed. On the old cases, which are no test of the changes, it grew the metal in 19 of the 24 that did (RPBE in 4, and rev-vdW-DF2 in 2 if every adsorbate crowds every other), and wrongly in 3 of the 11 that didn't. It was off by 78 K (16%; +58 K) in 18 lowest reported temperatures of growth, against 47 K for guessing, and by 267 K (50%; +255 K) in 8 of decomposition, or 126 K (24%; +37 K) with graphite, against 86 K. Temperatures outside 50 to 650 °C count as those ends, and without graphite 9 of the 15 precursors didn't decompose below 650 °C. Most of the processes that grew the metal burn the ligands of Ru, Rh or Ir, and none confirms the model's growth from a chloride, or of a silicide or an aluminide. The model also missed our pass mark on published processes for Co, Cu, Ni, Pt, W and four nitrides, with no silicide or aluminide among them. They were listed beforehand, but the model was then changed after runs on closely related cycles, and a few weren't calculated. In rev-vdW-DF2 it grew the metal in 13 of 15 that did (7 if every adsorbate crowds every other, and 4 in RPBE), though two of those were only a Cu precursor's own decomposition. The count stayed at 13 until more of nitrogen's steps were added, which made it 14, but that came after these results had been seen, so the gain is no test. It grew the metal in just 2 of 12 more that had been set aside as poorer tests. It grew a conducting nitride in 2 of 10 that did, and only from 450 °C. Of 28 that gave an oxide, another nitride or nothing, it wrongly grew the conductor in 11 (4 with that crowding), and nothing in 14. With O₂ or O₃ as the only co-reactant, all 12 processes of Co, Cu, Ni and W really gave oxides, but it gave the metal in 7. It was off by a mean 122 K (23% of the absolute temperature; +89 K with its sign) in 11 lowest reported temperatures of growth, most of all on the nitrides, against 79 K for guessing their median. In 11 temperatures of decomposition, many only bounds and none on Cu or Ni, it was off by 264 K (51%; +264 K), or 135 K (26%; +84 K) with graphite, against 66 K. Those figures count as 650 °C the 2 that didn't grow below that, and the 7 that didn't decompose (1 with graphite)."], "members": [{"member": "Ir(C2H4)2Cp", "note": "No temperature can be given in rev-vdW-DF2, r²SCAN+rVV10, optB88-vdW and RPBE. The precursor's carbon has no sink in the model's main runs, so any that stays shuts the face, and limits the growth by assumption. A lack of deposition by the precursor alone, or a window's upper end, is therefore no sign that it's stable. In the other limit, if its carbon can also become graphite with no barrier, which may be too easy, the precursor alone first goes on depositing at 425 °C in rev-vdW-DF2. Only bare C atoms and chains become graphite, so any other fragments can jam the face, and delay that by over 100 K."}, {"member": "Ir(CH2CHCH2)(CO)3", "note": "No temperature can be given in rev-vdW-DF2. Any metal from the precursor by itself grows at this compound face's rates, though it would soon cover the face, so such growth may be false. The precursor's carbon has no sink in the model's main runs, so any that stays shuts the face, and limits the growth by assumption. A lack of deposition by the precursor alone, or a window's upper end, is therefore no sign that it's stable. In the other limit, if its carbon can also become graphite with no barrier, which may be too easy, the precursor alone first goes on depositing at 275 °C in rev-vdW-DF2. Only bare C atoms and chains become graphite, so any other fragments can jam the face, and delay that by over 100 K.", "r²SCAN+rVV10": 698.0, "optB88-vdW": 598.0, "RPBE": 598.0}, {"member": "Ir(CH2CHCH2)3", "note": "No temperature can be given in rev-vdW-DF2, r²SCAN+rVV10, optB88-vdW and RPBE. The precursor's carbon has no sink in the model's main runs, so any that stays shuts the face, and limits the growth by assumption. A lack of deposition by the precursor alone, or a window's upper end, is therefore no sign that it's stable. In the other limit, if its carbon can also become graphite with no barrier, which may be too easy, the precursor alone first goes on depositing at 275 °C in rev-vdW-DF2. Only bare C atoms and chains become graphite, so any other fragments can jam the face, and delay that by over 100 K."}, {"member": "Ir(EtCp)(cod)", "note": "No temperature can be given in rev-vdW-DF2, r²SCAN+rVV10, optB88-vdW and RPBE. The precursor's carbon has no sink in the model's main runs, so any that stays shuts the face, and limits the growth by assumption. A lack of deposition by the precursor alone, or a window's upper end, is therefore no sign that it's stable. In the other limit, if its carbon can also become graphite with no barrier, which may be too easy, the precursor alone first goes on depositing at 400 °C in rev-vdW-DF2. Only bare C atoms and chains become graphite, so any other fragments can jam the face, and delay that by over 100 K."}, {"member": "Ir(Me-amd)(CO)2", "note": "Any metal from the precursor by itself grows at this compound face's rates, though it would soon cover the face, so such growth may be false. As the precursor lands, a ligand already lets go of much of its hold on the metal, so its binding includes that, and its first barriers aren't those of the whole molecule. Whether a search finds such a form is partly chance, and can make similar precursors' binding differ by over 2 eV. The precursor's carbon has no sink in the model's main runs, so any that stays shuts the face, and limits the growth by assumption. A lack of deposition by the precursor alone, or a window's upper end, is therefore no sign that it's stable. In the other limit, if its carbon can also become graphite with no barrier, which may be too easy, the precursor alone first goes on depositing at 125 °C in rev-vdW-DF2. Only bare C atoms and chains become graphite, so any other fragments can jam the face, and delay that by over 100 K.", "rev-vdW-DF2": 398.0, "r²SCAN+rVV10": 423.0, "optB88-vdW": 398.0, "RPBE": 423.0}, {"member": "Ir(acac)(CO)2", "note": "No temperature can be given in rev-vdW-DF2, r²SCAN+rVV10 and optB88-vdW. Any metal from the precursor by itself grows at this compound face's rates, though it would soon cover the face, so such growth may be false. The precursor's carbon has no sink in the model's main runs, so any that stays shuts the face, and limits the growth by assumption. A lack of deposition by the precursor alone, or a window's upper end, is therefore no sign that it's stable. In the other limit, if its carbon can also become graphite with no barrier, which may be too easy, the precursor alone still stops up to 650 °C in rev-vdW-DF2. Other residues, or fragments that don't reach bare C, can still shut the face, so that is no sign of stability either.", "RPBE": 898.0}, {"member": "Ir(acac)3", "note": "No temperature can be given in rev-vdW-DF2, r²SCAN+rVV10, optB88-vdW and RPBE. The precursor's carbon has no sink in the model's main runs, so any that stays shuts the face, and limits the growth by assumption. A lack of deposition by the precursor alone, or a window's upper end, is therefore no sign that it's stable. In the other limit, if its carbon can also become graphite with no barrier, which may be too easy, the precursor alone still stops up to 650 °C in rev-vdW-DF2. Other residues, or fragments that don't reach bare C, can still shut the face, so that is no sign of stability either."}, {"member": "IrCl(CO)3", "note": "Any metal from the precursor by itself grows at this compound face's rates, though it would soon cover the face, so such growth may be false. The precursor's carbon has no sink in the model's main runs, so any that stays shuts the face, and limits the growth by assumption. A lack of deposition by the precursor alone, or a window's upper end, is therefore no sign that it's stable. In the other limit, if its carbon can also become graphite with no barrier, which may be too easy, the precursor alone first goes on depositing at 250 °C in rev-vdW-DF2. Only bare C atoms and chains become graphite, so any other fragments can jam the face, and delay that by over 100 K. IrCl3 (which is assumed to be as volatile as IrI3) leaves as fast as its vapour pressure in the model allows at 575 to 650 °C in r²SCAN+rVV10. That rate is an upper bound, and the pressure can be several powers of ten off, so any etching, onset or end of growth there is unsure. Near or below the simulated amounts of Cl*, DFT's layers rebuild the face or react, so their saturation is unsure, and a real face may go on reacting.", "rev-vdW-DF2": 523.0, "r²SCAN+rVV10": 523.0, "optB88-vdW": 548.0, "RPBE": 473.0}, {"member": "IrCp(CO)2", "note": "No temperature can be given in rev-vdW-DF2, r²SCAN+rVV10, optB88-vdW and RPBE. The precursor's carbon has no sink in the model's main runs, so any that stays shuts the face, and limits the growth by assumption. A lack of deposition by the precursor alone, or a window's upper end, is therefore no sign that it's stable. In the other limit, if its carbon can also become graphite with no barrier, which may be too easy, the precursor alone first goes on depositing at 475 °C in rev-vdW-DF2. Only bare C atoms and chains become graphite, so any other fragments can jam the face, and delay that by over 100 K."}, {"member": "IrF6", "note": "None up to 923 K in rev-vdW-DF2, r²SCAN+rVV10, optB88-vdW and RPBE. AlF3 leaves as fast as its vapour pressure in the model allows at 375 °C in rev-vdW-DF2; 500 to 525 °C in r²SCAN+rVV10; 425 °C in optB88-vdW; 150 °C in RPBE. That rate is an upper bound, and the pressure can be several powers of ten off, so any etching, onset or end of growth there is unsure. Near or below the simulated amounts of F*, DFT's layers rebuild the face or react, so their saturation is unsure, and a real face may go on reacting."}, {"member": "IrH(PF3)4", "note": "None up to 923 K in rev-vdW-DF2, r²SCAN+rVV10, optB88-vdW and RPBE. In RPBE the equations couldn't be integrated at some temperatures up to 400 °C, which count as giving no growth. AlF3 leaves as fast as its vapour pressure in the model allows at 500 to 525 °C in r²SCAN+rVV10; 425 °C in optB88-vdW. That rate is an upper bound, and the pressure can be several powers of ten off, so any etching, onset or end of growth there is unsure."}], "agreement": {"margin": 25.0, "all methods but RPBE": {"on_each_member's_sign": {"agree": 3, "disagree": 0}, "on_each_pair's_order": {"agree": 3, "disagree": 0}}, "all methods": {"on_each_member's_sign": {"agree": 3, "disagree": 0}, "on_each_pair's_order": {"agree": 3, "disagree": 0}}, "optB88-vdW against r²SCAN+rVV10": {"on_each_member's_sign": {"agree": 3, "disagree": 0}, "on_each_pair's_order": {"agree": 3, "disagree": 0}, "mean_difference": -33.3, "mean_absolute_difference_as_percent_of_the_mean_size": 9.1, "mean_absolute_difference_in_changes_between_members_as_percent_of_their_mean_size": 45.5}, "rev-vdW-DF2 against r²SCAN+rVV10": {"on_each_member's_sign": {"agree": 2, "disagree": 0}, "on_each_pair's_order": {"agree": 1, "disagree": 0}, "mean_difference": -12.5, "mean_absolute_difference_as_percent_of_the_mean_size": 2.6, "mean_absolute_difference_in_changes_between_members_as_percent_of_their_mean_size": 25.0}, "RPBE against r²SCAN+rVV10": {"on_each_member's_sign": {"agree": 3, "disagree": 0}, "on_each_pair's_order": {"agree": 3, "disagree": 0}, "mean_difference": -50.0, "mean_absolute_difference_as_percent_of_the_mean_size": 9.1, "mean_absolute_difference_in_changes_between_members_as_percent_of_their_mean_size": 36.4}}}, {"quantity": "the lowest temperature at which one dose of the precursor by itself leaves a C atom a nm² in broken ligands, in K", "methods_and_checks": ["Our own mean-field simulations of thermal ALD on one face of the film, every 25 °C from 50 to 650 °C, with rate constants from plane-wave DFT: rev-vdW-DF2's structures and vibrations, and each functional's single points. Doses are 10 Pa of the precursor for 2 s and 100 Pa of each co-reactant for 10 s. optB88-vdW is close kin to rev-vdW-DF2, and RPBE has no dispersion, which can give a molecule a false barrier to landing. The model has only the film's own surface and buries free carbon only where a quantity says so, so it can miss the decomposition that ends a real window. It assumes that by-products never return, so that an uphill cycle can run, that a dose of Si or B limits itself, and that just one layer of a compound film can react in a cycle, and mixes freely. It also assumes that H and a co-reactant's own species don't crowd the precursor's, though in DFT's layers they do. Many windows rest on that, so a note gives rev-vdW-DF2's value with shared crowding where it differs. Each cycle has its own list of steps, whose choice can change a carbon-bearing precursor's growth hundreds of times, and decide whether there is any. A full layer can jam, since a step's products need their whole size in it, which can give a false lack of growth. Growth can be very sensitive to those sizes: making one residue 7% smaller cut one cycle's a hundredfold, and giving fragments that differ only in H their own sizes, in place of one, moved some onsets by over 200 K, in several functionals alike. Growth counts as the film's where it's near its composition, the precursor doesn't go on depositing with its residues, and no one foreign solid stays favoured, with over one atom a nm² of its foreign elements on the face, through all the doses (in unlimited growth, the precursor's) of the last cycle, or of most of the last ones where they swing. One usually is after some dose, so a real film may be impure. Growth doesn't count as self-limited where a longer dose of the precursor, or of a co-reactant with Al or Zn, was found to raise the deposit steeply, to several layers. All four functionals put every checked deposition from a halide, a carbonyl or RuO4 too far uphill, by about half of its enthalpy's mean size, so a lack of growth, or etching, may be false even where they agree. This model missed our pass mark against published processes (70% of each outcome right, and temperatures within 50 K, better than guessing their median and 75% in order). So did an earlier version, whose cases guided its changes. It ran at its own doses, on flat faces, and is fitted to no case, but wasn't built blind to any. Growth counted, self-limited or not, at any temperature that the paper tried, unless one foreign solid stayed favoured. The figures are rev-vdW-DF2's. Its new cases are too few for a pass. Of 6 processes that grew the metal, it grew it in 3, but all of those are just old cases with one more dose. In 6 that grew an oxide or a nitride, it grew no metal, but nothing else either. For 7 precursors, its temperatures of decomposition were a mean 219 K from the published ones (42% of the absolute temperature; +162 K with its sign), or 120 K (23%; +40 K) if their carbon can become graphite, against 85 K for guessing their median. Many of the published ones are only upper bounds, and one is disputed. On the old cases, which are no test of the changes, it grew the metal in 19 of the 24 that did (RPBE in 4, and rev-vdW-DF2 in 2 if every adsorbate crowds every other), and wrongly in 3 of the 11 that didn't. It was off by 78 K (16%; +58 K) in 18 lowest reported temperatures of growth, against 47 K for guessing, and by 267 K (50%; +255 K) in 8 of decomposition, or 126 K (24%; +37 K) with graphite, against 86 K. Temperatures outside 50 to 650 °C count as those ends, and without graphite 9 of the 15 precursors didn't decompose below 650 °C. Most of the processes that grew the metal burn the ligands of Ru, Rh or Ir, and none confirms the model's growth from a chloride, or of a silicide or an aluminide. The model also missed our pass mark on published processes for Co, Cu, Ni, Pt, W and four nitrides, with no silicide or aluminide among them. They were listed beforehand, but the model was then changed after runs on closely related cycles, and a few weren't calculated. In rev-vdW-DF2 it grew the metal in 13 of 15 that did (7 if every adsorbate crowds every other, and 4 in RPBE), though two of those were only a Cu precursor's own decomposition. The count stayed at 13 until more of nitrogen's steps were added, which made it 14, but that came after these results had been seen, so the gain is no test. It grew the metal in just 2 of 12 more that had been set aside as poorer tests. It grew a conducting nitride in 2 of 10 that did, and only from 450 °C. Of 28 that gave an oxide, another nitride or nothing, it wrongly grew the conductor in 11 (4 with that crowding), and nothing in 14. With O₂ or O₃ as the only co-reactant, all 12 processes of Co, Cu, Ni and W really gave oxides, but it gave the metal in 7. It was off by a mean 122 K (23% of the absolute temperature; +89 K with its sign) in 11 lowest reported temperatures of growth, most of all on the nitrides, against 79 K for guessing their median. In 11 temperatures of decomposition, many only bounds and none on Cu or Ni, it was off by 264 K (51%; +264 K), or 135 K (26%; +84 K) with graphite, against 66 K. Those figures count as 650 °C the 2 that didn't grow below that, and the 7 that didn't decompose (1 with graphite)."], "members": [{"member": "Ir(C2H4)2Cp", "note": "None up to 923 K in RPBE. Perhaps lower in rev-vdW-DF2, r²SCAN+rVV10 and optB88-vdW. The precursor's carbon has no sink in the model's main runs, so any that stays shuts the face, and limits the growth by assumption. A lack of deposition by the precursor alone, or a window's upper end, is therefore no sign that it's stable. In the other limit, if its carbon can also become graphite with no barrier, which may be too easy, the precursor alone first goes on depositing at 425 °C in rev-vdW-DF2. Only bare C atoms and chains become graphite, so any other fragments can jam the face, and delay that by over 100 K.", "rev-vdW-DF2": 323.0, "r²SCAN+rVV10": 323.0, "optB88-vdW": 323.0}, {"member": "Ir(CH2CHCH2)(CO)3", "note": "Perhaps lower in rev-vdW-DF2, r²SCAN+rVV10 and RPBE. With shared crowding, 398 K. Any metal from the precursor by itself grows at this compound face's rates, though it would soon cover the face, so such growth may be false. The precursor's carbon has no sink in the model's main runs, so any that stays shuts the face, and limits the growth by assumption. A lack of deposition by the precursor alone, or a window's upper end, is therefore no sign that it's stable. In the other limit, if its carbon can also become graphite with no barrier, which may be too easy, the precursor alone first goes on depositing at 275 °C in rev-vdW-DF2. Only bare C atoms and chains become graphite, so any other fragments can jam the face, and delay that by over 100 K.", "rev-vdW-DF2": 323.0, "r²SCAN+rVV10": 323.0, "optB88-vdW": 398.0, "RPBE": 323.0}, {"member": "Ir(CH2CHCH2)3", "note": "None up to 923 K in RPBE. Perhaps lower in rev-vdW-DF2, r²SCAN+rVV10 and optB88-vdW. The precursor's carbon has no sink in the model's main runs, so any that stays shuts the face, and limits the growth by assumption. A lack of deposition by the precursor alone, or a window's upper end, is therefore no sign that it's stable. In the other limit, if its carbon can also become graphite with no barrier, which may be too easy, the precursor alone first goes on depositing at 275 °C in rev-vdW-DF2. Only bare C atoms and chains become graphite, so any other fragments can jam the face, and delay that by over 100 K.", "rev-vdW-DF2": 323.0, "r²SCAN+rVV10": 323.0, "optB88-vdW": 323.0}, {"member": "Ir(EtCp)(cod)", "note": "None up to 923 K in RPBE. Perhaps lower in rev-vdW-DF2, r²SCAN+rVV10 and optB88-vdW. The precursor's carbon has no sink in the model's main runs, so any that stays shuts the face, and limits the growth by assumption. A lack of deposition by the precursor alone, or a window's upper end, is therefore no sign that it's stable. In the other limit, if its carbon can also become graphite with no barrier, which may be too easy, the precursor alone first goes on depositing at 400 °C in rev-vdW-DF2. Only bare C atoms and chains become graphite, so any other fragments can jam the face, and delay that by over 100 K.", "rev-vdW-DF2": 323.0, "r²SCAN+rVV10": 323.0, "optB88-vdW": 323.0}, {"member": "Ir(Me-amd)(CO)2", "note": "None up to 923 K in RPBE. Perhaps lower in rev-vdW-DF2, r²SCAN+rVV10 and optB88-vdW. Any metal from the precursor by itself grows at this compound face's rates, though it would soon cover the face, so such growth may be false. As the precursor lands, a ligand already lets go of much of its hold on the metal, so its binding includes that, and its first barriers aren't those of the whole molecule. Whether a search finds such a form is partly chance, and can make similar precursors' binding differ by over 2 eV. The precursor's carbon has no sink in the model's main runs, so any that stays shuts the face, and limits the growth by assumption. A lack of deposition by the precursor alone, or a window's upper end, is therefore no sign that it's stable. In the other limit, if its carbon can also become graphite with no barrier, which may be too easy, the precursor alone first goes on depositing at 125 °C in rev-vdW-DF2. Only bare C atoms and chains become graphite, so any other fragments can jam the face, and delay that by over 100 K.", "rev-vdW-DF2": 323.0, "r²SCAN+rVV10": 323.0, "optB88-vdW": 323.0}, {"member": "Ir(acac)(CO)2", "note": "Perhaps lower in rev-vdW-DF2, r²SCAN+rVV10, optB88-vdW and RPBE. Any metal from the precursor by itself grows at this compound face's rates, though it would soon cover the face, so such growth may be false. The precursor's carbon has no sink in the model's main runs, so any that stays shuts the face, and limits the growth by assumption. A lack of deposition by the precursor alone, or a window's upper end, is therefore no sign that it's stable. In the other limit, if its carbon can also become graphite with no barrier, which may be too easy, the precursor alone still stops up to 650 °C in rev-vdW-DF2. Other residues, or fragments that don't reach bare C, can still shut the face, so that is no sign of stability either.", "rev-vdW-DF2": 323.0, "r²SCAN+rVV10": 323.0, "optB88-vdW": 323.0, "RPBE": 323.0}, {"member": "Ir(acac)3", "note": "None up to 923 K in RPBE. Perhaps lower in rev-vdW-DF2, r²SCAN+rVV10 and optB88-vdW. The precursor's carbon has no sink in the model's main runs, so any that stays shuts the face, and limits the growth by assumption. A lack of deposition by the precursor alone, or a window's upper end, is therefore no sign that it's stable. In the other limit, if its carbon can also become graphite with no barrier, which may be too easy, the precursor alone still stops up to 650 °C in rev-vdW-DF2. Other residues, or fragments that don't reach bare C, can still shut the face, so that is no sign of stability either.", "rev-vdW-DF2": 323.0, "r²SCAN+rVV10": 323.0, "optB88-vdW": 323.0}, {"member": "IrCl(CO)3", "note": "None up to 923 K in rev-vdW-DF2, r²SCAN+rVV10, optB88-vdW and RPBE. Any metal from the precursor by itself grows at this compound face's rates, though it would soon cover the face, so such growth may be false. The precursor's carbon has no sink in the model's main runs, so any that stays shuts the face, and limits the growth by assumption. A lack of deposition by the precursor alone, or a window's upper end, is therefore no sign that it's stable. In the other limit, if its carbon can also become graphite with no barrier, which may be too easy, the precursor alone first goes on depositing at 250 °C in rev-vdW-DF2. Only bare C atoms and chains become graphite, so any other fragments can jam the face, and delay that by over 100 K. IrCl3 (which is assumed to be as volatile as IrI3) leaves as fast as its vapour pressure in the model allows at 575 to 650 °C in r²SCAN+rVV10. That rate is an upper bound, and the pressure can be several powers of ten off, so any etching, onset or end of growth there is unsure. Near or below the simulated amounts of Cl*, DFT's layers rebuild the face or react, so their saturation is unsure, and a real face may go on reacting."}, {"member": "IrCp(CO)2", "note": "Perhaps lower in rev-vdW-DF2, r²SCAN+rVV10 and optB88-vdW. The precursor's carbon has no sink in the model's main runs, so any that stays shuts the face, and limits the growth by assumption. A lack of deposition by the precursor alone, or a window's upper end, is therefore no sign that it's stable. In the other limit, if its carbon can also become graphite with no barrier, which may be too easy, the precursor alone first goes on depositing at 475 °C in rev-vdW-DF2. Only bare C atoms and chains become graphite, so any other fragments can jam the face, and delay that by over 100 K.", "rev-vdW-DF2": 323.0, "r²SCAN+rVV10": 323.0, "optB88-vdW": 323.0, "RPBE": 473.0}], "agreement": {"margin": 25.0, "all methods but RPBE": {"on_each_member's_sign": {"agree": 8, "disagree": 0}, "on_each_pair's_order": {"agree": 0, "disagree": 0, "too_close_to_tell": 28}}, "all methods": {"on_each_member's_sign": {"agree": 8, "disagree": 0}, "on_each_pair's_order": {"agree": 0, "disagree": 1, "too_close_to_tell": 27}}, "r²SCAN+rVV10 against rev-vdW-DF2": {"on_each_member's_sign": {"agree": 8, "disagree": 0}, "on_each_pair's_order": {"agree": 0, "disagree": 0, "too_close_to_tell": 28}, "mean_difference": 0.0, "mean_absolute_difference_as_percent_of_the_mean_size": 0.0, "mean_absolute_difference_in_changes_between_members_as_percent_of_their_mean_size": null}, "optB88-vdW against rev-vdW-DF2": {"on_each_member's_sign": {"agree": 8, "disagree": 0}, "on_each_pair's_order": {"agree": 0, "disagree": 0, "too_close_to_tell": 28}, "mean_difference": 9.38, "mean_absolute_difference_as_percent_of_the_mean_size": 2.9, "mean_absolute_difference_in_changes_between_members_as_percent_of_their_mean_size": null}, "RPBE against rev-vdW-DF2": {"on_each_member's_sign": {"agree": 3, "disagree": 0}, "on_each_pair's_order": {"agree": 0, "disagree": 0, "too_close_to_tell": 3}, "mean_difference": 50.0, "mean_absolute_difference_as_percent_of_the_mean_size": 15.5, "mean_absolute_difference_in_changes_between_members_as_percent_of_their_mean_size": null}}}, {"quantity": "the lowest temperature at which the precursor by itself goes on depositing if its carbon can also become graphite with no barrier, in K", "methods_and_checks": ["Our own mean-field simulations of thermal ALD on one face of the film, every 25 °C from 50 to 650 °C, with rate constants from plane-wave DFT: rev-vdW-DF2's structures and vibrations, and each functional's single points. Doses are 10 Pa of the precursor for 2 s and 100 Pa of each co-reactant for 10 s. optB88-vdW is close kin to rev-vdW-DF2, and RPBE has no dispersion, which can give a molecule a false barrier to landing. The model has only the film's own surface and buries free carbon only where a quantity says so, so it can miss the decomposition that ends a real window. It assumes that by-products never return, so that an uphill cycle can run, that a dose of Si or B limits itself, and that just one layer of a compound film can react in a cycle, and mixes freely. It also assumes that H and a co-reactant's own species don't crowd the precursor's, though in DFT's layers they do. Many windows rest on that, so a note gives rev-vdW-DF2's value with shared crowding where it differs. Each cycle has its own list of steps, whose choice can change a carbon-bearing precursor's growth hundreds of times, and decide whether there is any. A full layer can jam, since a step's products need their whole size in it, which can give a false lack of growth. Growth can be very sensitive to those sizes: making one residue 7% smaller cut one cycle's a hundredfold, and giving fragments that differ only in H their own sizes, in place of one, moved some onsets by over 200 K, in several functionals alike. Growth counts as the film's where it's near its composition, the precursor doesn't go on depositing with its residues, and no one foreign solid stays favoured, with over one atom a nm² of its foreign elements on the face, through all the doses (in unlimited growth, the precursor's) of the last cycle, or of most of the last ones where they swing. One usually is after some dose, so a real film may be impure. Growth doesn't count as self-limited where a longer dose of the precursor, or of a co-reactant with Al or Zn, was found to raise the deposit steeply, to several layers. All four functionals put every checked deposition from a halide, a carbonyl or RuO4 too far uphill, by about half of its enthalpy's mean size, so a lack of growth, or etching, may be false even where they agree. This model missed our pass mark against published processes (70% of each outcome right, and temperatures within 50 K, better than guessing their median and 75% in order). So did an earlier version, whose cases guided its changes. It ran at its own doses, on flat faces, and is fitted to no case, but wasn't built blind to any. Growth counted, self-limited or not, at any temperature that the paper tried, unless one foreign solid stayed favoured. The figures are rev-vdW-DF2's. Its new cases are too few for a pass. Of 6 processes that grew the metal, it grew it in 3, but all of those are just old cases with one more dose. In 6 that grew an oxide or a nitride, it grew no metal, but nothing else either. For 7 precursors, its temperatures of decomposition were a mean 219 K from the published ones (42% of the absolute temperature; +162 K with its sign), or 120 K (23%; +40 K) if their carbon can become graphite, against 85 K for guessing their median. Many of the published ones are only upper bounds, and one is disputed. On the old cases, which are no test of the changes, it grew the metal in 19 of the 24 that did (RPBE in 4, and rev-vdW-DF2 in 2 if every adsorbate crowds every other), and wrongly in 3 of the 11 that didn't. It was off by 78 K (16%; +58 K) in 18 lowest reported temperatures of growth, against 47 K for guessing, and by 267 K (50%; +255 K) in 8 of decomposition, or 126 K (24%; +37 K) with graphite, against 86 K. Temperatures outside 50 to 650 °C count as those ends, and without graphite 9 of the 15 precursors didn't decompose below 650 °C. Most of the processes that grew the metal burn the ligands of Ru, Rh or Ir, and none confirms the model's growth from a chloride, or of a silicide or an aluminide. The model also missed our pass mark on published processes for Co, Cu, Ni, Pt, W and four nitrides, with no silicide or aluminide among them. They were listed beforehand, but the model was then changed after runs on closely related cycles, and a few weren't calculated. In rev-vdW-DF2 it grew the metal in 13 of 15 that did (7 if every adsorbate crowds every other, and 4 in RPBE), though two of those were only a Cu precursor's own decomposition. The count stayed at 13 until more of nitrogen's steps were added, which made it 14, but that came after these results had been seen, so the gain is no test. It grew the metal in just 2 of 12 more that had been set aside as poorer tests. It grew a conducting nitride in 2 of 10 that did, and only from 450 °C. Of 28 that gave an oxide, another nitride or nothing, it wrongly grew the conductor in 11 (4 with that crowding), and nothing in 14. With O₂ or O₃ as the only co-reactant, all 12 processes of Co, Cu, Ni and W really gave oxides, but it gave the metal in 7. It was off by a mean 122 K (23% of the absolute temperature; +89 K with its sign) in 11 lowest reported temperatures of growth, most of all on the nitrides, against 79 K for guessing their median. In 11 temperatures of decomposition, many only bounds and none on Cu or Ni, it was off by 264 K (51%; +264 K), or 135 K (26%; +84 K) with graphite, against 66 K. Those figures count as 650 °C the 2 that didn't grow below that, and the 7 that didn't decompose (1 with graphite)."], "members": [{"member": "Ir(C2H4)2Cp", "note": "No temperature can be given in RPBE. The precursor's carbon has no sink in the model's main runs, so any that stays shuts the face, and limits the growth by assumption. A lack of deposition by the precursor alone, or a window's upper end, is therefore no sign that it's stable. In the other limit, if its carbon can also become graphite with no barrier, which may be too easy, the precursor alone first goes on depositing at 425 °C in rev-vdW-DF2. Only bare C atoms and chains become graphite, so any other fragments can jam the face, and delay that by over 100 K.", "rev-vdW-DF2": 698.0, "r²SCAN+rVV10": 723.0, "optB88-vdW": 698.0}, {"member": "Ir(CH2CHCH2)(CO)3", "note": "With shared crowding, 573 K. Any metal from the precursor by itself grows at this compound face's rates, though it would soon cover the face, so such growth may be false. The precursor's carbon has no sink in the model's main runs, so any that stays shuts the face, and limits the growth by assumption. A lack of deposition by the precursor alone, or a window's upper end, is therefore no sign that it's stable. In the other limit, if its carbon can also become graphite with no barrier, which may be too easy, the precursor alone first goes on depositing at 275 °C in rev-vdW-DF2. Only bare C atoms and chains become graphite, so any other fragments can jam the face, and delay that by over 100 K.", "rev-vdW-DF2": 548.0, "r²SCAN+rVV10": 573.0, "optB88-vdW": 598.0, "RPBE": 598.0}, {"member": "Ir(CH2CHCH2)3", "note": "No temperature can be given in RPBE. With shared crowding, 573 K. The precursor's carbon has no sink in the model's main runs, so any that stays shuts the face, and limits the growth by assumption. A lack of deposition by the precursor alone, or a window's upper end, is therefore no sign that it's stable. In the other limit, if its carbon can also become graphite with no barrier, which may be too easy, the precursor alone first goes on depositing at 275 °C in rev-vdW-DF2. Only bare C atoms and chains become graphite, so any other fragments can jam the face, and delay that by over 100 K.", "rev-vdW-DF2": 548.0, "r²SCAN+rVV10": 548.0, "optB88-vdW": 573.0}, {"member": "Ir(EtCp)(cod)", "note": "No temperature can be given in RPBE. The precursor's carbon has no sink in the model's main runs, so any that stays shuts the face, and limits the growth by assumption. A lack of deposition by the precursor alone, or a window's upper end, is therefore no sign that it's stable. In the other limit, if its carbon can also become graphite with no barrier, which may be too easy, the precursor alone first goes on depositing at 400 °C in rev-vdW-DF2. Only bare C atoms and chains become graphite, so any other fragments can jam the face, and delay that by over 100 K.", "rev-vdW-DF2": 673.0, "r²SCAN+rVV10": 723.0, "optB88-vdW": 673.0}, {"member": "Ir(Me-amd)(CO)2", "note": "Any metal from the precursor by itself grows at this compound face's rates, though it would soon cover the face, so such growth may be false. As the precursor lands, a ligand already lets go of much of its hold on the metal, so its binding includes that, and its first barriers aren't those of the whole molecule. Whether a search finds such a form is partly chance, and can make similar precursors' binding differ by over 2 eV. The precursor's carbon has no sink in the model's main runs, so any that stays shuts the face, and limits the growth by assumption. A lack of deposition by the precursor alone, or a window's upper end, is therefore no sign that it's stable. In the other limit, if its carbon can also become graphite with no barrier, which may be too easy, the precursor alone first goes on depositing at 125 °C in rev-vdW-DF2. Only bare C atoms and chains become graphite, so any other fragments can jam the face, and delay that by over 100 K.", "rev-vdW-DF2": 398.0, "r²SCAN+rVV10": 423.0, "optB88-vdW": 398.0, "RPBE": 423.0}, {"member": "Ir(acac)(CO)2", "note": "No temperature can be given in rev-vdW-DF2, r²SCAN+rVV10, optB88-vdW and RPBE. Any metal from the precursor by itself grows at this compound face's rates, though it would soon cover the face, so such growth may be false. The precursor's carbon has no sink in the model's main runs, so any that stays shuts the face, and limits the growth by assumption. A lack of deposition by the precursor alone, or a window's upper end, is therefore no sign that it's stable. In the other limit, if its carbon can also become graphite with no barrier, which may be too easy, the precursor alone still stops up to 650 °C in rev-vdW-DF2. Other residues, or fragments that don't reach bare C, can still shut the face, so that is no sign of stability either."}, {"member": "Ir(acac)3", "note": "No temperature can be given in rev-vdW-DF2, r²SCAN+rVV10, optB88-vdW and RPBE. The precursor's carbon has no sink in the model's main runs, so any that stays shuts the face, and limits the growth by assumption. A lack of deposition by the precursor alone, or a window's upper end, is therefore no sign that it's stable. In the other limit, if its carbon can also become graphite with no barrier, which may be too easy, the precursor alone still stops up to 650 °C in rev-vdW-DF2. Other residues, or fragments that don't reach bare C, can still shut the face, so that is no sign of stability either."}, {"member": "IrCl(CO)3", "note": "Any metal from the precursor by itself grows at this compound face's rates, though it would soon cover the face, so such growth may be false. The precursor's carbon has no sink in the model's main runs, so any that stays shuts the face, and limits the growth by assumption. A lack of deposition by the precursor alone, or a window's upper end, is therefore no sign that it's stable. In the other limit, if its carbon can also become graphite with no barrier, which may be too easy, the precursor alone first goes on depositing at 250 °C in rev-vdW-DF2. Only bare C atoms and chains become graphite, so any other fragments can jam the face, and delay that by over 100 K. IrCl3 (which is assumed to be as volatile as IrI3) leaves as fast as its vapour pressure in the model allows at 575 to 650 °C in r²SCAN+rVV10. That rate is an upper bound, and the pressure can be several powers of ten off, so any etching, onset or end of growth there is unsure. Near or below the simulated amounts of Cl*, DFT's layers rebuild the face or react, so their saturation is unsure, and a real face may go on reacting.", "rev-vdW-DF2": 523.0, "r²SCAN+rVV10": 523.0, "optB88-vdW": 548.0, "RPBE": 473.0}, {"member": "IrCp(CO)2", "note": "With shared crowding, 723 K. The precursor's carbon has no sink in the model's main runs, so any that stays shuts the face, and limits the growth by assumption. A lack of deposition by the precursor alone, or a window's upper end, is therefore no sign that it's stable. In the other limit, if its carbon can also become graphite with no barrier, which may be too easy, the precursor alone first goes on depositing at 475 °C in rev-vdW-DF2. Only bare C atoms and chains become graphite, so any other fragments can jam the face, and delay that by over 100 K.", "rev-vdW-DF2": 748.0, "r²SCAN+rVV10": 773.0, "optB88-vdW": 723.0, "RPBE": 698.0}], "agreement": {"margin": 25.0, "all methods but RPBE": {"on_each_member's_sign": {"agree": 7, "disagree": 0}, "on_each_pair's_order": {"agree": 16, "disagree": 0, "too_close_to_tell": 5}}, "all methods": {"on_each_member's_sign": {"agree": 7, "disagree": 0}, "on_each_pair's_order": {"agree": 16, "disagree": 0, "too_close_to_tell": 5}}, "r²SCAN+rVV10 against rev-vdW-DF2": {"on_each_member's_sign": {"agree": 7, "disagree": 0}, "on_each_pair's_order": {"agree": 17, "disagree": 0, "too_close_to_tell": 4}, "mean_difference": 21.4, "mean_absolute_difference_as_percent_of_the_mean_size": 3.6, "mean_absolute_difference_in_changes_between_members_as_percent_of_their_mean_size": 13.1}, "optB88-vdW against rev-vdW-DF2": {"on_each_member's_sign": {"agree": 7, "disagree": 0}, "on_each_pair's_order": {"agree": 16, "disagree": 0, "too_close_to_tell": 5}, "mean_difference": 10.7, "mean_absolute_difference_as_percent_of_the_mean_size": 3.0, "mean_absolute_difference_in_changes_between_members_as_percent_of_their_mean_size": 19.7}, "RPBE against rev-vdW-DF2": {"on_each_member's_sign": {"agree": 4, "disagree": 0}, "on_each_pair's_order": {"agree": 5, "disagree": 0, "too_close_to_tell": 1}, "mean_difference": -6.25, "mean_absolute_difference_as_percent_of_the_mean_size": 7.9, "mean_absolute_difference_in_changes_between_members_as_percent_of_their_mean_size": 34.9}}}, {"quantity": "the width of the film's window of self-limited growth up to 400 °C, in K (25 for each temperature in it)", "methods_and_checks": ["Our own mean-field simulations of thermal ALD on one face of the film, every 25 °C from 50 to 650 °C, with rate constants from plane-wave DFT: rev-vdW-DF2's structures and vibrations, and each functional's single points. Doses are 10 Pa of the precursor for 2 s and 100 Pa of each co-reactant for 10 s. optB88-vdW is close kin to rev-vdW-DF2, and RPBE has no dispersion, which can give a molecule a false barrier to landing. The model has only the film's own surface and buries free carbon only where a quantity says so, so it can miss the decomposition that ends a real window. It assumes that by-products never return, so that an uphill cycle can run, that a dose of Si or B limits itself, and that just one layer of a compound film can react in a cycle, and mixes freely. It also assumes that H and a co-reactant's own species don't crowd the precursor's, though in DFT's layers they do. Many windows rest on that, so a note gives rev-vdW-DF2's value with shared crowding where it differs. Each cycle has its own list of steps, whose choice can change a carbon-bearing precursor's growth hundreds of times, and decide whether there is any. A full layer can jam, since a step's products need their whole size in it, which can give a false lack of growth. Growth can be very sensitive to those sizes: making one residue 7% smaller cut one cycle's a hundredfold, and giving fragments that differ only in H their own sizes, in place of one, moved some onsets by over 200 K, in several functionals alike. Growth counts as the film's where it's near its composition, the precursor doesn't go on depositing with its residues, and no one foreign solid stays favoured, with over one atom a nm² of its foreign elements on the face, through all the doses (in unlimited growth, the precursor's) of the last cycle, or of most of the last ones where they swing. One usually is after some dose, so a real film may be impure. Growth doesn't count as self-limited where a longer dose of the precursor, or of a co-reactant with Al or Zn, was found to raise the deposit steeply, to several layers. All four functionals put every checked deposition from a halide, a carbonyl or RuO4 too far uphill, by about half of its enthalpy's mean size, so a lack of growth, or etching, may be false even where they agree. This model missed our pass mark against published processes (70% of each outcome right, and temperatures within 50 K, better than guessing their median and 75% in order). So did an earlier version, whose cases guided its changes. It ran at its own doses, on flat faces, and is fitted to no case, but wasn't built blind to any. Growth counted, self-limited or not, at any temperature that the paper tried, unless one foreign solid stayed favoured. The figures are rev-vdW-DF2's. Its new cases are too few for a pass. Of 6 processes that grew the metal, it grew it in 3, but all of those are just old cases with one more dose. In 6 that grew an oxide or a nitride, it grew no metal, but nothing else either. For 7 precursors, its temperatures of decomposition were a mean 219 K from the published ones (42% of the absolute temperature; +162 K with its sign), or 120 K (23%; +40 K) if their carbon can become graphite, against 85 K for guessing their median. Many of the published ones are only upper bounds, and one is disputed. On the old cases, which are no test of the changes, it grew the metal in 19 of the 24 that did (RPBE in 4, and rev-vdW-DF2 in 2 if every adsorbate crowds every other), and wrongly in 3 of the 11 that didn't. It was off by 78 K (16%; +58 K) in 18 lowest reported temperatures of growth, against 47 K for guessing, and by 267 K (50%; +255 K) in 8 of decomposition, or 126 K (24%; +37 K) with graphite, against 86 K. Temperatures outside 50 to 650 °C count as those ends, and without graphite 9 of the 15 precursors didn't decompose below 650 °C. Most of the processes that grew the metal burn the ligands of Ru, Rh or Ir, and none confirms the model's growth from a chloride, or of a silicide or an aluminide. The model also missed our pass mark on published processes for Co, Cu, Ni, Pt, W and four nitrides, with no silicide or aluminide among them. They were listed beforehand, but the model was then changed after runs on closely related cycles, and a few weren't calculated. In rev-vdW-DF2 it grew the metal in 13 of 15 that did (7 if every adsorbate crowds every other, and 4 in RPBE), though two of those were only a Cu precursor's own decomposition. The count stayed at 13 until more of nitrogen's steps were added, which made it 14, but that came after these results had been seen, so the gain is no test. It grew the metal in just 2 of 12 more that had been set aside as poorer tests. It grew a conducting nitride in 2 of 10 that did, and only from 450 °C. Of 28 that gave an oxide, another nitride or nothing, it wrongly grew the conductor in 11 (4 with that crowding), and nothing in 14. With O₂ or O₃ as the only co-reactant, all 12 processes of Co, Cu, Ni and W really gave oxides, but it gave the metal in 7. It was off by a mean 122 K (23% of the absolute temperature; +89 K with its sign) in 11 lowest reported temperatures of growth, most of all on the nitrides, against 79 K for guessing their median. In 11 temperatures of decomposition, many only bounds and none on Cu or Ni, it was off by 264 K (51%; +264 K), or 135 K (26%; +84 K) with graphite, against 66 K. Those figures count as 650 °C the 2 that didn't grow below that, and the 7 that didn't decompose (1 with graphite)."], "members": [{"member": "Ir(C2H4)2Cp", "note": "The precursor's carbon has no sink in the model's main runs, so any that stays shuts the face, and limits the growth by assumption. A lack of deposition by the precursor alone, or a window's upper end, is therefore no sign that it's stable. In the other limit, if its carbon can also become graphite with no barrier, which may be too easy, the precursor alone first goes on depositing at 425 °C in rev-vdW-DF2. Only bare C atoms and chains become graphite, so any other fragments can jam the face, and delay that by over 100 K.", "rev-vdW-DF2": 0.0, "r²SCAN+rVV10": 0.0, "optB88-vdW": 0.0, "RPBE": 0.0}, {"member": "Ir(CH2CHCH2)(CO)3", "note": "Any metal from the precursor by itself grows at this compound face's rates, though it would soon cover the face, so such growth may be false. The precursor's carbon has no sink in the model's main runs, so any that stays shuts the face, and limits the growth by assumption. A lack of deposition by the precursor alone, or a window's upper end, is therefore no sign that it's stable. In the other limit, if its carbon can also become graphite with no barrier, which may be too easy, the precursor alone first goes on depositing at 275 °C in rev-vdW-DF2. Only bare C atoms and chains become graphite, so any other fragments can jam the face, and delay that by over 100 K.", "rev-vdW-DF2": 0.0, "r²SCAN+rVV10": 0.0, "optB88-vdW": 0.0, "RPBE": 0.0}, {"member": "Ir(CH2CHCH2)3", "note": "The precursor's carbon has no sink in the model's main runs, so any that stays shuts the face, and limits the growth by assumption. A lack of deposition by the precursor alone, or a window's upper end, is therefore no sign that it's stable. In the other limit, if its carbon can also become graphite with no barrier, which may be too easy, the precursor alone first goes on depositing at 275 °C in rev-vdW-DF2. Only bare C atoms and chains become graphite, so any other fragments can jam the face, and delay that by over 100 K.", "rev-vdW-DF2": 0.0, "r²SCAN+rVV10": 0.0, "optB88-vdW": 0.0, "RPBE": 0.0}, {"member": "Ir(EtCp)(cod)", "note": "The precursor's carbon has no sink in the model's main runs, so any that stays shuts the face, and limits the growth by assumption. A lack of deposition by the precursor alone, or a window's upper end, is therefore no sign that it's stable. In the other limit, if its carbon can also become graphite with no barrier, which may be too easy, the precursor alone first goes on depositing at 400 °C in rev-vdW-DF2. Only bare C atoms and chains become graphite, so any other fragments can jam the face, and delay that by over 100 K.", "rev-vdW-DF2": 0.0, "r²SCAN+rVV10": 0.0, "optB88-vdW": 0.0, "RPBE": 0.0}, {"member": "Ir(Me-amd)(CO)2", "note": "Any metal from the precursor by itself grows at this compound face's rates, though it would soon cover the face, so such growth may be false. As the precursor lands, a ligand already lets go of much of its hold on the metal, so its binding includes that, and its first barriers aren't those of the whole molecule. Whether a search finds such a form is partly chance, and can make similar precursors' binding differ by over 2 eV. The precursor's carbon has no sink in the model's main runs, so any that stays shuts the face, and limits the growth by assumption. A lack of deposition by the precursor alone, or a window's upper end, is therefore no sign that it's stable. In the other limit, if its carbon can also become graphite with no barrier, which may be too easy, the precursor alone first goes on depositing at 125 °C in rev-vdW-DF2. Only bare C atoms and chains become graphite, so any other fragments can jam the face, and delay that by over 100 K.", "rev-vdW-DF2": 0.0, "r²SCAN+rVV10": 0.0, "optB88-vdW": 0.0, "RPBE": 0.0}, {"member": "Ir(acac)(CO)2", "note": "Any metal from the precursor by itself grows at this compound face's rates, though it would soon cover the face, so such growth may be false. The precursor's carbon has no sink in the model's main runs, so any that stays shuts the face, and limits the growth by assumption. A lack of deposition by the precursor alone, or a window's upper end, is therefore no sign that it's stable. In the other limit, if its carbon can also become graphite with no barrier, which may be too easy, the precursor alone still stops up to 650 °C in rev-vdW-DF2. Other residues, or fragments that don't reach bare C, can still shut the face, so that is no sign of stability either.", "rev-vdW-DF2": 0.0, "r²SCAN+rVV10": 0.0, "optB88-vdW": 0.0, "RPBE": 0.0}, {"member": "Ir(acac)3", "note": "The precursor's carbon has no sink in the model's main runs, so any that stays shuts the face, and limits the growth by assumption. A lack of deposition by the precursor alone, or a window's upper end, is therefore no sign that it's stable. In the other limit, if its carbon can also become graphite with no barrier, which may be too easy, the precursor alone still stops up to 650 °C in rev-vdW-DF2. Other residues, or fragments that don't reach bare C, can still shut the face, so that is no sign of stability either.", "rev-vdW-DF2": 0.0, "r²SCAN+rVV10": 0.0, "optB88-vdW": 0.0, "RPBE": 0.0}, {"member": "IrCl(CO)3", "note": "Any metal from the precursor by itself grows at this compound face's rates, though it would soon cover the face, so such growth may be false. The precursor's carbon has no sink in the model's main runs, so any that stays shuts the face, and limits the growth by assumption. A lack of deposition by the precursor alone, or a window's upper end, is therefore no sign that it's stable. In the other limit, if its carbon can also become graphite with no barrier, which may be too easy, the precursor alone first goes on depositing at 250 °C in rev-vdW-DF2. Only bare C atoms and chains become graphite, so any other fragments can jam the face, and delay that by over 100 K. IrCl3 (which is assumed to be as volatile as IrI3) leaves as fast as its vapour pressure in the model allows at 575 to 650 °C in r²SCAN+rVV10. That rate is an upper bound, and the pressure can be several powers of ten off, so any etching, onset or end of growth there is unsure. At 400 °C in r²SCAN+rVV10 the cycles don't settle, but swing, and their mean is given. Such swings need the model's uniform layer, and may not be real. Near or below the simulated amounts of Cl*, DFT's layers rebuild the face or react, so their saturation is unsure, and a real face may go on reacting.", "rev-vdW-DF2": 0.0, "r²SCAN+rVV10": 0.0, "optB88-vdW": 0.0, "RPBE": 0.0}, {"member": "IrCp(CO)2", "note": "The precursor's carbon has no sink in the model's main runs, so any that stays shuts the face, and limits the growth by assumption. A lack of deposition by the precursor alone, or a window's upper end, is therefore no sign that it's stable. In the other limit, if its carbon can also become graphite with no barrier, which may be too easy, the precursor alone first goes on depositing at 475 °C in rev-vdW-DF2. Only bare C atoms and chains become graphite, so any other fragments can jam the face, and delay that by over 100 K.", "rev-vdW-DF2": 0.0, "r²SCAN+rVV10": 0.0, "optB88-vdW": 0.0, "RPBE": 0.0}, {"member": "IrF6", "note": "AlF or AlF3 leaves as fast as its vapour pressure in the model allows at 375 to 500 °C in rev-vdW-DF2; 500 to 650 °C in r²SCAN+rVV10; 400 to 550 °C in optB88-vdW; 150 to 200 °C in RPBE. That rate is an upper bound, and the pressure can be several powers of ten off, so any etching, onset or end of growth there is unsure. At 375 to 400 °C in rev-vdW-DF2; 400 °C in optB88-vdW the cycles don't settle, but swing, and their mean is given. Such swings need the model's uniform layer, and may not be real. In rev-vdW-DF2 at 375 to 400 °C a dose converts or removes nearly all of the main solid in the one layer within reach, so with a deeper reach it might go on. Near or below the simulated amounts of F*, DFT's layers rebuild the face or react, so their saturation is unsure, and a real face may go on reacting.", "rev-vdW-DF2": 0.0, "r²SCAN+rVV10": 0.0, "optB88-vdW": 0.0, "RPBE": 0.0}, {"member": "IrH(PF3)4", "note": "In RPBE the equations couldn't be integrated at some temperatures up to 400 °C, which count as giving no growth. AlF3 leaves as fast as its vapour pressure in the model allows at 500 to 525 °C in r²SCAN+rVV10; 425 °C in optB88-vdW. That rate is an upper bound, and the pressure can be several powers of ten off, so any etching, onset or end of growth there is unsure.", "rev-vdW-DF2": 0.0, "r²SCAN+rVV10": 0.0, "optB88-vdW": 0.0, "RPBE": 0.0}], "agreement": {"margin": 25.0, "all methods but RPBE": {"on_each_member's_sign": {"agree": 0, "disagree": 0, "too_close_to_tell": 11}, "on_each_pair's_order": {"agree": 0, "disagree": 0, "too_close_to_tell": 55}}, "all methods": {"on_each_member's_sign": {"agree": 0, "disagree": 0, "too_close_to_tell": 11}, "on_each_pair's_order": {"agree": 0, "disagree": 0, "too_close_to_tell": 55}}, "r²SCAN+rVV10 against rev-vdW-DF2": {"on_each_member's_sign": {"agree": 0, "disagree": 0, "too_close_to_tell": 11}, "on_each_pair's_order": {"agree": 0, "disagree": 0, "too_close_to_tell": 55}, "mean_difference": 0.0, "mean_absolute_difference_as_percent_of_the_mean_size": null, "mean_absolute_difference_in_changes_between_members_as_percent_of_their_mean_size": null}, "optB88-vdW against rev-vdW-DF2": {"on_each_member's_sign": {"agree": 0, "disagree": 0, "too_close_to_tell": 11}, "on_each_pair's_order": {"agree": 0, "disagree": 0, "too_close_to_tell": 55}, "mean_difference": 0.0, "mean_absolute_difference_as_percent_of_the_mean_size": null, "mean_absolute_difference_in_changes_between_members_as_percent_of_their_mean_size": null}, "RPBE against rev-vdW-DF2": {"on_each_member's_sign": {"agree": 0, "disagree": 0, "too_close_to_tell": 11}, "on_each_pair's_order": {"agree": 0, "disagree": 0, "too_close_to_tell": 55}, "mean_difference": 0.0, "mean_absolute_difference_as_percent_of_the_mean_size": null, "mean_absolute_difference_in_changes_between_members_as_percent_of_their_mean_size": null}}}]}